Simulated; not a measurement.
{"reaction": "RhCl(PF3) + CH4 → RhH(CH3)Cl(PF3)", "what": "Oxidative addition in the gas: the metal inserts into the C–H bond of CH4.", "about": "One reaction of two uncharged molecules in the gas. The first is a precursor for atomic layer or chemical vapour deposition, a fragment of one or the product of its earlier exchanges, and the other a co-reactant, etchant, by-product or radical that it may meet. Such reactions run where doses overlap, and are only analogues of those on a surface. The reaction was listed by rule, so the same pair may react faster in another way, and its molecules may never have been made. Each is taken as a monomer, though some, such as BH3 and many of Al's, dimerise. Formulas show which atoms are joined, and no multiple bonds.", "method": {"program": "PySCF 2.15.1, in Gaussian basis sets with density fitting. Elements beyond Kr have scalar-relativistic core potentials, and lighter ones no relativity.", "search": "The learned potential OrbMol-v2 searched each molecule's shapes, conformers and spins. It sought the path from random guesses with the bonds half made, and by drawing the free molecules together, and followed each saddle down on both sides. Isomers of one complex are taken to interconvert freely.", "structures": "The lowest few forms of each molecule and the lowest path's saddles were relaxed in ωB97X-D3(BJ), in def2-TZVP with def2-SVP on C and H. So were that path's intermediates, and the reactants' complex and the deepest one where the potential binds them by over 34 kJ/mol, in one whole spin. That functional also gave the harmonic vibrations (by finite differences), the dipoles, the Mayer bond orders and the Hirshfeld charges, whose free atoms are spherical, spin-restricted Hartree–Fock ones.", "energies": "Single points on those structures in def2-TZVPD, with no counterpoise correction. ωB97M-V is the main method, and each molecule has the spin that is lowest in it. Open shells are unrestricted, and so is a singlet saddle, pair's complex or molecule with a partly filled d shell, where ωB97X-D3(BJ) finds that lower. Those states were tested for stability only in that functional, from which the others start. The d⁰ molecules of Cr, Ru and Os were tested too, unless a doubt says otherwise, but are taken as open shells only where all four functionals prefer that by 8 kJ/mol or more, since exact exchange favours it. Other singlet molecules are restricted and untested. r²SCAN has no exact exchange, and usually puts barriers too low. Spin–orbit coupling is left out, but for the levels of free O, OH and halogen atoms, which are from separate first-order PBE0 runs in our DFT code.", "CCSD(T)": "On restricted Hartree–Fock orbitals with a frozen core, in def2-TZVPP, plus MP2's change on going to def2-QZVPP. It isn't extrapolated to a complete basis. Transition metals' outer s and p shells, and the d shells of Ga to Br and In to I, are correlated in these valence bases with no counterpoise correction, which overbinds their saddles and complexes (by up to 26 kJ/mol, or 39%, in a few tests in MP2).", "thermal_terms": "Ideal gases at 1 bar, of rigid rotors with unscaled harmonic vibrations, each in one conformer. The entropy of modes under about 100 cm⁻¹ is damped by Grimme's formula. All the methods share these terms.", "rates": "Transition-state theory from the free reactants over each saddle, with Eckart's tunnelling. That is in series with their meeting, as hard spheres 5 Å across, and with the products' parting, by detailed balance with such a meeting (or for a single product, with its falling apart at kT/h). They're forward rates, in the limit of high pressure, with any complex in a steady state. An error of 10 kJ/mol changes one eightfold at 300 °C. The shared entropies' error can be tenfold too, and isn't in the spread."}, "known_errors": ["Against measurements on small molecules, ωB97M-V missed three of our five marks. Its reaction enthalpies are off by 7 kJ/mol on average (8%) in 27 cases with no transition metal, which passed, and by 20 (24%) in 14 with one, which missed. Its 16 rates of abstraction are off threefold on average, which passed. Its 12 other rates are off twentyfold, and their changes between like cases by 106%, which missed. The worst are its only two of transition metals: Ti(NMe2)4 with NH3 is ten million times too slow, for no known reason, and Fe(CO)4 with H2, which changes spin, 20,000 times too fast. Its 20 activation energies are off by 7 kJ/mol (42%), which missed. In that order CCSD(T), which lacks that Ti case, is off by 6%, 16%, elevenfold, eightfold and 21%. Four more cases have no calculated rate. Nearly all the rates are of silanes and germanes, and none is of Mo, W, Ru, Rh or Ir, nor of an exchange between centres, a silylation, an addition to an oxo or a transfer of O.", "In 47 random cases with a rate, most of them small, a separate search from other random starts gave one over ten times higher in 1 (2%), by 300,000 times, and over ten times lower in 2.", "DFT refines only the potential's lowest saddle for a stage, unless that fails. "], "molecules": {"RhCl(PF3)": {"spin": "triplet", "other_spins_over_it_kJ_mol": {"singlet, as one determinant that mixes spins (⟨S²⟩ is 0.83 in ωB97M-V), so the pure spin's gap can be twice this": {"ωB97M-V": 23.7, "PW6B95-D3(BJ)": 21.1, "PBE0-D3(BJ)": 24.2, "r²SCAN-D4": 28.0}}, "charges_e": ["Rh +0.35"], "dipole_D": 4.16, "symmetry_number": 3}, "CH4": {"spin": "singlet", "reacting_bonds": ["C–H 1.10 Å, order 1.00"], "dipole_D": 0.0, "symmetry_number": 12}, "RhH(CH3)Cl(PF3)": {"spin": "singlet", "reacting_bonds": ["Rh–C 2.02 Å, order 1.07", "Rh–H 1.50 Å, order 0.93"], "charges_e": ["Rh +0.30"], "dipole_D": 3.69, "symmetry_number": 1}}, "the_parted_bond_in_the_product": "C–H 2.53 Å, order 0.03", "reaction_enthalpy_at_298_K_kJ_mol": {"ωB97M-V": -41.8, "PW6B95-D3(BJ)": -46.6, "PBE0-D3(BJ)": -55.2, "r²SCAN-D4": -91.3, "CCSD(T)": -80.4, "range": "49.5 kJ/mol, 78% of their mean size", "signs": "agree"}, "of_which_zero_point_kJ_mol": 2.2, "reaction_entropy_at_298_K_J_mol_K": -138.3, "ωB97M-V_reaction_free_energy_at_1_bar_kJ_mol": {"100 °C": 10.1, "200 °C": 24.1, "300 °C": 37.8, "400 °C": 51.4}, "paths": [{"whole_spin": "singlet", "tries": 192, "path": "The lowest found. A lower one may exist.", "stages": [{"saddle_between": "the reactants' complex and the product, by descents in DFT", "imaginary_mode_cm-1": "852i", "enthalpy_over_the_free_reactants_at_298_K_kJ_mol": {"ωB97M-V": 12.2, "PW6B95-D3(BJ)": 7.7, "PBE0-D3(BJ)": 0.0, "r²SCAN-D4": -24.5, "CCSD(T)": -20.9, "range": "36.7 kJ/mol, 281% of their mean size", "signs": "differ"}, "of_which_zero_point_kJ_mol": -0.9, "entropy_at_298_K_J_mol_K": -140.0, "parting": ["C–H 1.47 Å, order 0.36"], "forming": ["Rh–C 2.11 Å, order 0.75", "Rh–H 1.54 Å, order 0.67"], "charge_on_the_first_reactants_atoms_e": -0.07, "structure_Å": "Rh 0.00 0.00 0.00; Cl -1.62 0.31 1.55; F 2.47 0.58 -1.96; P 1.38 -0.47 -1.56; F 0.82 -0.79 -2.98; F 2.32 -1.71 -1.41; C 1.40 1.25 0.97; H 0.49 1.46 -0.16; H 2.22 1.72 0.42; H 1.79 0.41 1.57; H 0.90 1.97 1.63"}]}, {"whole_spin": "triplet", "tries": 192, "path": "The lowest found. A lower one may exist.", "stages": [{"saddle_between": "the reactants' complex and the product, by descents in DFT", "imaginary_mode_cm-1": "371i", "enthalpy_over_the_free_reactants_at_298_K_kJ_mol": {"ωB97M-V": 104.4, "PW6B95-D3(BJ)": 102.6, "PBE0-D3(BJ)": 90.8, "r²SCAN-D4": 60.4, "CCSD(T)": 88.4, "range": "44.0 kJ/mol, 49% of their mean size", "signs": "agree"}, "of_which_zero_point_kJ_mol": -8.3, "entropy_at_298_K_J_mol_K": -115.3, "parting": ["C–H 1.85 Å, order 0.20"], "forming": ["Rh–C 2.10 Å, order 0.83", "Rh–H 1.56 Å, order 0.72"], "charge_on_the_first_reactants_atoms_e": 0.05, "spin_on_them": 1.75, "structure_Å": "Rh 0.00 0.00 0.00; Cl -2.28 -0.14 -0.17; F 1.91 -0.92 -2.46; P 0.52 -0.29 -2.15; F 0.64 1.01 -3.00; F -0.35 -1.13 -3.12; C 0.92 0.77 1.72; H 1.29 0.87 -0.10; H 0.01 0.72 2.34; H 1.34 1.79 1.76; H 1.67 0.04 2.05"}], "lowest_complexes_found": [{"what": "the reactants' complex", "enthalpy_over_the_free_reactants_at_298_K_kJ_mol": {"ωB97M-V": -12.5, "PW6B95-D3(BJ)": -10.8, "PBE0-D3(BJ)": -11.9, "r²SCAN-D4": -16.2, "range": "5.4 kJ/mol, 42% of their mean size", "signs": "agree"}, "entropy_at_298_K_J_mol_K": -88.4, "parting": ["C–H 1.10 Å, order 0.94"], "forming": ["Rh–C 2.91 Å, order 0.13", "Rh–H 2.46 Å, order 0.05"], "charge_on_the_first_reactants_atoms_e": -0.05, "spin_on_them": 1.94}]}], "rates": {"whole_spin": "singlet", "°C": [100, 200, 300, 400], "log10_rate_constant_cm3_per_molecule_and_s": {"ωB97M-V": [-15.2, -14.8, -14.4, -14.1], "PW6B95-D3(BJ)": [-14.6, -14.3, -14.0, -13.8], "PBE0-D3(BJ)": [-13.6, -13.5, -13.3, -13.2], "r²SCAN-D4": [-10.4, -10.9, -11.2, -11.3], "CCSD(T)": [-10.8, -11.3, -11.5, -11.6], "range": [4.8, 3.9, 3.2, 2.8]}, "ωB97M-V_log10_chance_per_collision": [-6.0, -5.6, -5.3, -5.0], "ωB97M-V_limited_at_300_°C_by": "a saddle", "ωB97M-V_tunnelling_factor_at_the_highest_saddle": [1.6, 1.3, 1.2, 1.2]}, "doubts": ["A single product has to lose its energy in collisions, so at a reactor's low pressure the rate can be far lower, or the product may fall apart in another way.", "Some of these results are doubtful; see the notes after them."], "notes_on_the_results": {"doubts": ["A complex has an imaginary mode, of 144i cm⁻¹, which is counted as real. A lower structure may lie near.", "The rate is the singlet path's, which the reactants in their lowest spins can reach only by a change of spin. That crossing wasn't calculated, and can make it far slower.", "The triplet path, which the reactants enter with no crossing, gives a log10 rate constant of -21.7 at 300 °C in ωB97M-V, which is what would remain if they never crossed on the way in."]}, "run_times": ["search over shapes, conformers and spins, with the learned potential OrbMol-v2, 3 runs (5 to 11 atoms): 9 to 47 s each on 4 vCPUs (AMD EPYC, Intel Xeon).", "ωB97X-D3(BJ) relaxations and vibrations, and single points in four functionals, in PySCF (6 atoms): 1,642 s on 16 vCPUs (AMD EPYC).", "ωB97X-D3(BJ) relaxations and vibrations, and single points in four functionals, in PySCF (5 atoms): 15 s on 4 vCPUs (AMD EPYC).", "ωB97X-D3(BJ) relaxations and vibrations, and single points in four functionals, in PySCF (11 atoms): 745 s on 8 vCPUs (AMD EPYC).", "search for a reaction's path, with the learned potential OrbMol-v2, 4 runs (11 atoms): 229 to 461 s each on 16 vCPUs (AMD EPYC).", "ωB97X-D3(BJ) saddle search and vibrations, and single points in four functionals, in PySCF, 2 runs (11 atoms): 1,109 to 3,249 s each on 8 vCPUs (AMD EPYC).", "CCSD(T) in a triple-zeta basis, and MP2 in that and a quadruple-zeta one, in PySCF, 3 runs (6 to 11 atoms): 1,435 to 2,657 s each on 16 vCPUs (AMD EPYC, Intel Xeon).", "ωB97X-D3(BJ) relaxation of a complex, its vibrations, and single points in four functionals, in PySCF (11 atoms): 1,995 s on 8 vCPUs (AMD EPYC).", "CCSD(T) in a triple-zeta basis, and MP2 in that and a quadruple-zeta one, in PySCF (11 atoms): 10,891 s on 32 vCPUs (Intel Xeon).", "CCSD(T) in a triple-zeta basis, and MP2 in that and a quadruple-zeta one, in PySCF (5 atoms): 7 s on 4 vCPUs (AMD EPYC)."]}